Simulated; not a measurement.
{"formula": "Sr2Bi2O7", "space_group": "Imma", "property": "Seebeck coefficient against doping and temperature", "of": {"carriers": "electrons"}, "method": {"name": "Boltzmann equation at a constant relaxation time, on HSE06's bands with spin–orbit coupling, as our own script fitted them to its levels and r²SCAN's", "program": "The DFT code and BoltzTraP2 26.3.1", "known_error": "In our tests on 16 doped crystals with gaps under 1 eV in r²SCAN, it missed 66 measured coefficients by 20 μV/K in the median, and nine in ten by under 70."}, "notes": ["BoltzTraP2 interpolated the bands from 125 k-points that symmetry leaves distinct, and misses further points near the edges by about 3 meV.", "Each mass is that of one parabolic band with as many electrons and the same conductivity or Seebeck coefficient.", "The values without an axis are for grains of all orientations side by side.", "While one sign of carrier conducts, the coefficient depends on how the relaxation time changes with energy, and not on its length. The second set of values has scattering in proportion to the density of states, which in doped crystals missed measurements by more, nearly always falling short, and sometimes had the wrong sign.", "The highest power factor is sought among the dopings of 10¹⁷ to 10²¹ per cm³ that give the coefficient the carriers' own sign, and leave the Fermi level within 0.5 eV of the gap.", "Doping only moves the Fermi level in the static crystal's bands, which is crude at 10²¹ per cm³. Phonon drag and polarons are left out, and whether the crystal can be so doped or so heated isn't calculated."], "caution": "Some of these results are doubtful; see the notes after them.", "values": {"net_doping_per_cm3": [1e+18, 1e+19, 1e+20, 1e+21], "seebeck_coefficient_microvolt_per_K": {"300 K": [-343, -160, -45, null], "600 K": [-433, -241, -86, null], "900 K": [-488, -292, -122, null]}, "seebeck_coefficient_with_scattering_by_density_of_states_microvolt_per_K": {"300 K": [-293, -120, -25, null], "600 K": [-382, -193, -52, null], "900 K": [-434, -241, -78, null]}, "seebeck_coefficient_by_axis_microvolt_per_K": {"a": {"300 K": [-344, -161, -46, null], "600 K": [-435, -243, -88, null], "900 K": [-490, -295, -125, null]}, "b": {"300 K": [-343, -160, -45, null], "600 K": [-434, -241, -87, null], "900 K": [-488, -293, -122, null]}, "c": {"300 K": [-342, -158, -43, null], "600 K": [-431, -238, -83, null], "900 K": [-484, -289, -118, null]}}, "conductivity_over_relaxation_time_1e18_per_ohm_m_s": {"300 K": [0.089, 0.88, 7.9, null], "600 K": [0.085, 0.84, 7.8, null], "900 K": [0.082, 0.81, 7.6, null]}, "conductivity_over_relaxation_time_by_axis_1e18_per_ohm_m_s": {"a": {"300 K": [0.08, 0.8, 7.4, null], "600 K": [0.078, 0.77, 7.3, null], "900 K": [0.076, 0.75, 7.1, null]}, "b": {"300 K": [0.095, 0.94, 8.5, null], "600 K": [0.091, 0.9, 8.4, null], "900 K": [0.088, 0.87, 8.2, null]}, "c": {"300 K": [0.092, 0.9, 7.9, null], "600 K": [0.087, 0.86, 7.7, null], "900 K": [0.082, 0.81, 7.4, null]}}, "fermi_level_above_the_conduction_band_bottom_eV": {"300 K": [-0.04, 0.04, 0.24, null], "600 K": [-0.13, 0.0, 0.23, null], "900 K": [-0.25, -0.06, 0.21, null]}, "conductivity_mass_in_electron_masses": {"300 K": [0.32, 0.32, 0.36, null], "600 K": [0.33, 0.33, 0.36, null], "900 K": [0.34, 0.35, 0.37, null]}, "seebeck_mass_in_electron_masses": {"300 K": [0.31, 0.31, 0.32, null], "600 K": [0.31, 0.31, 0.33, null], "900 K": [0.32, 0.32, 0.33, null]}, "highest_power_factor_over_relaxation_time_1e10_W_per_m_K2_s": {"300 K": 2.3, "600 K": 6.3, "900 K": 11}, "doping_at_that_power_factor_per_cm3": {"300 K": 1e+19, "600 K": 4e+19, "900 K": 8e+19}, "seebeck_coefficient_at_that_power_factor_microvolt_per_K": {"300 K": -134, "600 K": -134, "900 K": -136}, "gap_of_these_bands_eV": 1.71}, "structure": {"cell": {"a": 7.814, "b": 10.811, "c": 7.892}, "sites": [["Sr", "4a", 0, 0, 0], ["Sr", "4c", 0.25, 0.25, 0.25], ["Bi", "4b", 0, 0, 0.5], ["Bi", "4d", 0.25, 0.25, 0.75], ["O", "4e", 0, 0.25, 0.8526], ["O", "8h", 0, 0.0949, 0.2747], ["O", "16j", 0.2115, 0.1185, 0.5599]], "relaxed_in": "r²SCAN", "starting_structure": "a guess, made by putting other elements into another crystal's structure, and relaxing or resizing it with learned potentials"}, "ground_state": {"method": "r²SCAN", "program": "dft", "energy_above_hull_meV_per_atom": 0, "magnetic_order": "none"}, "notes_on_the_results": {"notes": ["The bands are r²SCAN's, corrected by a fit to HSE06's own levels at 60 k-points. Near the edges the fit misses a point that is left out of it by about 21 meV, on average.", "The bands have a gap of 1.71 eV, against a gap of 0.83 eV in r²SCAN with spin–orbit coupling.", "Within 0.3 eV of their bottom, the conduction bands have minima at Γ (one valley). Near the valence band's top the fit misses one of HSE06's own levels by 103 meV.", "A null Seebeck coefficient at one doping is where the Fermi level would lie over 0.5 eV beyond the gap, which wasn't calculated.", "The remaining notes are on the crystal's structure and ground state.", "At its size, the gap in r²SCAN is typically 20 to 40% too narrow, by our tests, and can be under half the real one."]}, "run_times": {"this_property": ["r²SCAN+SOC single point with band energies, 5 runs (22 atoms, 4×4×4 k-mesh): from 28 s (bands at 6 k-points) to 51 s (bands at 60 k-points) on 16 vCPUs (AMD EPYC), summing to 3.4 min.", "Gaussian-process model of a hybrid's correction to the bands, 5 runs: 1 to 2 s each on 4 vCPUs (AMD EPYC), summing to 9 s.", "HSE06+SOC single point with band energies, 8 runs (22 atoms, 16 k-points, light settings): from 1.8 min (bands at 6 k-points) to 2.5 min (bands at 9 k-points) on 32 vCPUs (AMD EPYC), summing to 18 min.", "BoltzTraP2, band interpolation and Boltzmann transport (22 atoms, 19 bands, 125 irreducible k-points): 6 s on 4 vCPUs (AMD EPYC).", "BoltzTraP2, band interpolation and search for valleys (22 atoms, 19 bands, 125 irreducible k-points): 3 s on 4 vCPUs (AMD EPYC).", "Together these used 10 vCPU-hours."]}}